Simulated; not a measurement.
{"reaction": "Mo(CH3O)F5 + CH3OH → Mo(CH3O)2F4 + HF", "what": "Protolysis in the gas: the CH3O of CH3OH takes the place of F on Mo, and that leaves with its H.", "about": "One reaction of two uncharged molecules in the gas. The first is a precursor for atomic layer or chemical vapour deposition, a fragment of one or the product of its earlier exchanges, and the other a co-reactant, etchant, by-product or radical that it may meet. Such reactions run where doses overlap, and are only analogues of those on a surface. The reaction was listed by rule, so the same pair may react faster in another way, and its molecules may never have been made. Each is taken as a monomer, though some, such as BH3 and many of Al's, dimerise. Formulas show which atoms are joined, and no multiple bonds.", "method": {"program": "PySCF 2.15.1, in Gaussian basis sets with density fitting. Elements beyond Kr have scalar-relativistic core potentials, and lighter ones no relativity.", "search": "The learned potential OrbMol-v2 searched each molecule's shapes, conformers and spins. It sought the path from random guesses with the bonds half made, and by drawing the free molecules together, and followed each saddle down on both sides. Isomers of one complex are taken to interconvert freely.", "structures": "The lowest few forms of each molecule and the lowest path's saddles were relaxed in ωB97X-D3(BJ), in def2-TZVP with def2-SVP on C and H. So were that path's intermediates, and the reactants' complex and the deepest one where the potential binds them by over 34 kJ/mol, in one whole spin. That functional also gave the harmonic vibrations (by finite differences), the dipoles, the Mayer bond orders and the Hirshfeld charges, whose free atoms are spherical, spin-restricted Hartree–Fock ones.", "energies": "Single points on those structures in def2-TZVPD, with no counterpoise correction. ωB97M-V is the main method, and each molecule has the spin that is lowest in it. Open shells are unrestricted, and so is a singlet saddle, pair's complex or molecule with a partly filled d shell, where ωB97X-D3(BJ) finds that lower. Those states were tested for stability only in that functional, from which the others start. The d⁰ molecules of Cr, Ru and Os were tested too, unless a doubt says otherwise, but are taken as open shells only where all four functionals prefer that by 8 kJ/mol or more, since exact exchange favours it. Other singlet molecules are restricted and untested. r²SCAN has no exact exchange, and usually puts barriers too low. Spin–orbit coupling is left out, but for the levels of free O, OH and halogen atoms, which are from separate first-order PBE0 runs in our DFT code.", "CCSD(T)": "On restricted Hartree–Fock orbitals with a frozen core, in def2-TZVPP, plus MP2's change on going to def2-QZVPP. It isn't extrapolated to a complete basis. Transition metals' outer s and p shells, and the d shells of Ga to Br and In to I, are correlated in these valence bases with no counterpoise correction, which overbinds their saddles and complexes (by up to 26 kJ/mol, or 39%, in a few tests in MP2).", "thermal_terms": "Ideal gases at 1 bar, of rigid rotors with unscaled harmonic vibrations, each in one conformer. The entropy of modes under about 100 cm⁻¹ is damped by Grimme's formula. All the methods share these terms.", "rates": "Transition-state theory from the free reactants over each saddle, with Eckart's tunnelling. That is in series with their meeting, as hard spheres 5 Å across, and with the products' parting, by detailed balance with such a meeting (or for a single product, with its falling apart at kT/h). They're forward rates, in the limit of high pressure, with any complex in a steady state. An error of 10 kJ/mol changes one eightfold at 300 °C. The shared entropies' error can be tenfold too, and isn't in the spread."}, "known_errors": ["Against measurements on small molecules, ωB97M-V missed three of our five marks. Its reaction enthalpies are off by 7 kJ/mol on average (8%) in 27 cases with no transition metal, which passed, and by 20 (24%) in 14 with one, which missed. Its 16 rates of abstraction are off threefold on average, which passed. Its 12 other rates are off twentyfold, and their changes between like cases by 106%, which missed. The worst are its only two of transition metals: Ti(NMe2)4 with NH3 is ten million times too slow, for no known reason, and Fe(CO)4 with H2, which changes spin, 20,000 times too fast. Its 20 activation energies are off by 7 kJ/mol (42%), which missed. In that order CCSD(T), which lacks that Ti case, is off by 6%, 16%, elevenfold, eightfold and 21%. Four more cases have no calculated rate. Nearly all the rates are of silanes and germanes, and none is of Mo, W, Ru, Rh or Ir, nor of an exchange between centres, a silylation, an addition to an oxo or a transfer of O.", "In 47 random cases with a rate, most of them small, a separate search from other random starts gave one over ten times higher in 1 (2%), by 300,000 times, and over ten times lower in 2.", "DFT refines only the potential's lowest saddle for a stage, unless that fails. "], "molecules": {"Mo(CH3O)F5": {"spin": "singlet", "reacting_bonds": ["Mo–F 1.83 Å, order 0.94"], "charges_e": ["Mo +1.09"], "dipole_D": 4.69, "symmetry_number": 1}, "CH3OH": {"spin": "singlet", "reacting_bonds": ["H–O 0.96 Å, order 0.98"], "dipole_D": 1.78, "symmetry_number": 1}, "Mo(CH3O)2F4": {"spin": "singlet", "reacting_bonds": ["Mo–O 1.81 Å, order 1.14"], "charges_e": ["Mo +1.05"], "dipole_D": 2.83, "symmetry_number": 2}, "HF": {"spin": "singlet", "reacting_bonds": ["H–F 0.93 Å, order 0.97"], "dipole_D": 1.9, "symmetry_number": 1}}, "reaction_enthalpy_at_298_K_kJ_mol": {"ωB97M-V": -22.3, "PW6B95-D3(BJ)": -28.4, "PBE0-D3(BJ)": -26.5, "r²SCAN-D4": -22.6, "CCSD(T)": -37.7, "range": "15.4 kJ/mol, 56% of their mean size", "signs": "agree"}, "of_which_zero_point_kJ_mol": -4.1, "reaction_entropy_at_298_K_J_mol_K": -39.7, "ωB97M-V_reaction_free_energy_at_1_bar_kJ_mol": {"100 °C": -7.5, "200 °C": -3.8, "300 °C": -0.3, "400 °C": 3.1}, "paths": [{"whole_spin": "singlet", "tries": 176, "path": "The lowest found. A lower one may exist.", "stages": [{"saddle_between": "the reactants' complex and the products' complex, by descents on the potential, whose saddle is like this one", "imaginary_mode_cm-1": "280i", "enthalpy_over_the_free_reactants_at_298_K_kJ_mol": {"ωB97M-V": 35.9, "PW6B95-D3(BJ)": 36.2, "PBE0-D3(BJ)": 37.6, "r²SCAN-D4": 26.1, "CCSD(T)": 31.4, "range": "11.5 kJ/mol, 34% of their mean size", "signs": "agree"}, "of_which_zero_point_kJ_mol": 1.6, "entropy_at_298_K_J_mol_K": -189.7, "parting": ["Mo–F 2.37 Å, order 0.41", "H–O 1.29 Å, order 0.33"], "forming": ["Mo–O 2.06 Å, order 0.69", "H–F 1.06 Å, order 0.62"], "charge_on_the_first_reactants_atoms_e": -0.02, "structure_Å": "Mo 0.00 0.00 0.00; C 0.85 -2.55 1.43; H 1.88 -2.52 1.05; H 0.81 -2.23 2.48; H 0.42 -3.55 1.31; O 0.07 -1.65 0.66; F -1.66 -0.20 -0.77; F -1.08 0.65 1.34; F 1.31 0.34 1.95; F 0.35 -0.26 -1.81; F 0.50 1.75 -0.22; C 2.89 0.33 -1.02; H 2.68 -0.07 -2.02; H 2.76 1.43 -1.03; H 3.93 0.09 -0.75; O 2.04 -0.27 -0.06; H 1.99 0.13 1.16"}]}], "rates": {"°C": [100, 200, 300, 400], "log10_rate_constant_cm3_per_molecule_and_s": {"ωB97M-V": [-21.3, -20.1, -19.3, -18.7], "PW6B95-D3(BJ)": [-21.4, -20.1, -19.3, -18.7], "PBE0-D3(BJ)": [-21.6, -20.3, -19.4, -18.8], "r²SCAN-D4": [-20.0, -19.0, -18.4, -17.9], "CCSD(T)": [-20.7, -19.6, -18.9, -18.3], "range": [1.6, 1.3, 1.0, 0.9]}, "ωB97M-V_log10_chance_per_collision": [-12.0, -10.8, -10.0, -9.4], "ωB97M-V_limited_at_300_°C_by": "a saddle", "ωB97M-V_tunnelling_factor_at_the_highest_saddle": [1.1, 1.0, 1.0, 1.0]}, "run_times": ["search over shapes, conformers and spins, with the learned potential OrbMol-v2, 4 runs (2 to 15 atoms): 12 to 69 s each on 4 vCPUs (AMD EPYC, Intel Xeon).", "ωB97X-D3(BJ) relaxations and vibrations, and single points in four functionals, in PySCF, 2 runs (11 to 15 atoms): 794 to 1,931 s each on 8 vCPUs (AMD EPYC).", "ωB97X-D3(BJ) relaxations and vibrations, and single points in four functionals, in PySCF, 2 runs (2 to 6 atoms): 10 to 31 s each on 4 vCPUs (AMD EPYC).", "search for a reaction's path, with the learned potential OrbMol-v2, 2 runs (17 atoms): 423 to 513 s each on 16 vCPUs (AMD EPYC).", "ωB97X-D3(BJ) saddle search and vibrations, and single points in four functionals, in PySCF (17 atoms): 752 s on 16 vCPUs (AMD EPYC).", "CCSD(T) in a triple-zeta basis, and MP2 in that and a quadruple-zeta one, in PySCF, 2 runs (15 to 17 atoms): 4,768 to 10,348 s each on 32 vCPUs (AMD EPYC).", "CCSD(T) in a triple-zeta basis, and MP2 in that and a quadruple-zeta one, in PySCF (11 atoms): 1,583 s on 16 vCPUs (AMD EPYC).", "CCSD(T) in a triple-zeta basis, and MP2 in that and a quadruple-zeta one, in PySCF, 2 runs (2 to 6 atoms): 4 to 21 s each on 4 vCPUs (AMD EPYC)."]}